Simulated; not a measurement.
{"formula": "BaAgAl6", "space_group": "P4/mmm", "property": "Bader charges", "method": {"name": "r²SCAN, with Bader's analysis of the density", "program": "our DFT code", "known_error": "In our tests on over 100 crystals, our DFT code's and VASP's mean charges of an element differed by 0.01 e in the median, and by about 0.3 e at most, in perchlorates, where our DFT code's match a calculation with all the electrons."}, "notes": ["Sites are numbered by element in the order of the structure's list, and are given only where an element's atoms differ by 0.05 e or more.", "A Bader charge is not an oxidation state: in a salt it's usually smaller, and in an alloy it also counts how the atoms share the space.", "Our own script averages the atoms' charges, and gives any maximum of the density on a bond between two like atoms of a non-metal or metalloid to those atoms.", "Electrons between the atoms, as in an electride, count as an atom's unless the density has a maximum there."], "structure": {"cell": {"a": 4.527, "c": 8.403}, "sites": [["Ba", "1a", 0, 0, 0], ["Ag", "1b", 0, 0, 0.5], ["Al", "2h", 0.5, 0.5, 0.1579], ["Al", "4i", 0, 0.5, 0.3328]], "relaxed_in": "r²SCAN", "starting_structure": "a guess, made by putting other elements into a known structure and scaling its cell"}, "values": {"mean_charges_e": {"Ba": 1.11, "Ag": -2.27, "Al": 0.19}, "charges_of_unlike_sites_e": {"Al1": -0.45, "Al2": 0.51}, "mean_basin_volumes_Å3": {"Ba": 26.2, "Ag": 30.3, "Al": 19.3}}, "ground_state": {"method": "r²SCAN", "program": "our DFT code", "energy_above_hull_meV_per_atom": 9, "magnetic_order": "none"}, "run_times": {"this_property": ["Our DFT code, r²SCAN single point with Bader charges (8 atoms, 512 k-points): 16 s on 4 vCPUs (AMD EPYC)."]}}